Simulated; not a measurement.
{"series": "Core-level shifts of the host's atoms around a guest on a site of O next to an interstitial Zn in wurtzite ZnO", "what_changes": "the guest and the charge, and with them at times the shape or the kind of site", "about": "These values are gathered from the members' own records, and the series may have further members that aren't given here. A pair of members is compared in the methods that have both. The methods disagree on it if two put it in opposite orders, each by more than any stated margin, and it's otherwise too close to tell if one is within that margin. Signs are counted likewise. A percentage is null where the mean size is within the margin. Agreement between methods doesn't show that they're right.", "quantities": [{"quantity": "the Zn 2p shift of the defect's own Zn, or else of the one whose bonds it changes most, or if our count of bonds finds none, of the one within 5.5 Å that has the largest initial-state shift, against its own site in the perfect crystal (or, if it's on none, the mean of the sites), in eV", "methods_and_checks": ["Each is a ΔSCF shift in VASP, with a whole core hole, on r²SCAN's structure in a cell of 140 sites, and is positive for a higher binding energy. A small v is a vacancy. This method missed its lab check: r²SCAN's shifts of hosts' atoms were a mean 56% off those measured for the same bonds at surfaces, at interfaces and in films, mostly too large at charged defects and too small at neutral ones, and its shifts of guests were 89% off. That of Si–H in silicon had the wrong sign, and no metal's line was checked."], "members": [{"member": "N_O–Zn_i(+1)", "note": "The Zn is part of the defect itself, on no site of Zn's own or sharing one, and has 4 O at 1.92 to 2.32 Å, 1 N at 2.03 Å and 5 Zn at 2.42 to 2.72 Å.", "r²SCAN": 1.36, "HSE06": 1.38, "PBEsol": 1.24}, {"member": "S_O–Zn_i(+2)", "note": "The Zn is part of the defect itself, on no site of Zn's own or sharing one, and has 5 O at 2.01 to 2.51 Å, 1 S at 2.40 Å and 6 Zn at 2.46 to 2.69 Å.", "r²SCAN": 2.22, "HSE06": 2.28, "PBEsol": 2.04}], "agreement": {"margin": 0.1, "all methods": {"on_each_member's_sign": {"agree": 2, "disagree": 0}, "on_each_pair's_order": {"agree": 1, "disagree": 0}}, "HSE06 against r²SCAN": {"on_each_member's_sign": {"agree": 2, "disagree": 0}, "on_each_pair's_order": {"agree": 1, "disagree": 0}, "mean_difference": 0.04, "mean_absolute_difference_as_percent_of_the_mean_size": 2.2, "mean_absolute_difference_in_changes_between_members_as_percent_of_their_mean_size": 4.7}, "PBEsol against r²SCAN": {"on_each_member's_sign": {"agree": 2, "disagree": 0}, "on_each_pair's_order": {"agree": 1, "disagree": 0}, "mean_difference": -0.15, "mean_absolute_difference_as_percent_of_the_mean_size": 8.4, "mean_absolute_difference_in_changes_between_members_as_percent_of_their_mean_size": 7.0}}}, {"quantity": "the O 1s shift of any O that is bonded to H, or else of the defect's own O, or else of the one whose bonds it changes most, or if our count of bonds finds none, of the one within 5.5 Å that has the largest initial-state shift, against its own site in the perfect crystal (or, if it's on none, the mean of the sites), in eV", "methods_and_checks": ["Each is a ΔSCF shift in VASP, with a whole core hole, on r²SCAN's structure in a cell of 140 sites, and is positive for a higher binding energy. A small v is a vacancy. This method missed its lab check: r²SCAN's shifts of hosts' atoms were a mean 56% off those measured for the same bonds at surfaces, at interfaces and in films, mostly too large at charged defects and too small at neutral ones, and its shifts of guests were 89% off. That of Si–H in silicon had the wrong sign, and no metal's line was checked."], "members": [{"member": "N_O–Zn_i(+1)", "note": "The O is on or near a site of its own, 2.3 Å from the nearest part of the defect, and has 5 Zn at 2.01 to 2.32 Å. It was chosen for its initial-state shift.", "r²SCAN": 0.57, "HSE06": 0.63, "PBEsol": 0.53}, {"member": "S_O–Zn_i(+2)", "note": "The O is on or near a site of its own, 2.0 Å from the nearest part of the defect, and has 5 Zn at 2.01 to 2.13 Å. It was chosen for its initial-state shift.", "r²SCAN": 1.18, "HSE06": 1.27, "PBEsol": 1.1}], "agreement": {"margin": 0.1, "all methods": {"on_each_member's_sign": {"agree": 2, "disagree": 0}, "on_each_pair's_order": {"agree": 1, "disagree": 0}}, "HSE06 against r²SCAN": {"on_each_member's_sign": {"agree": 2, "disagree": 0}, "on_each_pair's_order": {"agree": 1, "disagree": 0}, "mean_difference": 0.075, "mean_absolute_difference_as_percent_of_the_mean_size": 8.6, "mean_absolute_difference_in_changes_between_members_as_percent_of_their_mean_size": 4.9}, "PBEsol against r²SCAN": {"on_each_member's_sign": {"agree": 2, "disagree": 0}, "on_each_pair's_order": {"agree": 1, "disagree": 0}, "mean_difference": -0.06, "mean_absolute_difference_as_percent_of_the_mean_size": 6.9, "mean_absolute_difference_in_changes_between_members_as_percent_of_their_mean_size": 6.6}}}]}